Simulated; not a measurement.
{"series": "Diffusion of the Rh vacancy along grain boundaries of RhAl (CsCl type)", "what_changes": "the boundary", "about": "These values are gathered from the members' own records, and the series may have further members that aren't given here. A pair of members is compared in the methods that have both. The methods disagree on it if two put it in opposite orders, each by more than any stated margin, and it's otherwise too close to tell if one is within that margin. Signs are counted likewise. A percentage is null where the mean size is within the margin. Agreement between methods doesn't show that they're right.", "quantities": [{"quantity": "migration barrier in the easiest direction, in eV", "methods_and_checks": ["r²SCAN forms and saddles in the DFT code, from a learned potential's search, with the other methods as single points on those structures, scaled to their own lattices. They're at 0 K, with one defect in a small periodic cell. Each migration barrier counts from the lowest state in its own cell, so a boundary that binds the mover can have a higher one than the crystal and still carry more. A migration barrier leaves out the cost of forming the defect. Antisites weren't sought beside a guest, while one of the host's own defects stands for any small group that was found with that atom less or more. Too few measurements could be compared to pass or fail our migration barriers in conducting compounds. The mean error of r²SCAN was 1.56 eV for 3 loosely measured activation energies of guests in films of TiN (205% of their size, with all of ours too high). Such measurements disagree widely, and a film may have open gaps between its grains."], "members": [{"member": "Σ3 (112)[1-10] symmetric tilt boundary", "r²SCAN": 2.97, "PBEsol": 2.92, "RPBE": 2.58}, {"member": "Σ5 (310)[001] symmetric tilt boundary", "r²SCAN": 1.91, "PBEsol": 1.88, "RPBE": 1.67}, {"member": "Σ3 (111)[1-10] symmetric tilt boundary", "r²SCAN": 2.12, "PBEsol": 2.04, "RPBE": 1.78}], "agreement": {"margin": 0.05, "all methods": {"on_each_member's_sign": {"agree": 3, "disagree": 0}, "on_each_pair's_order": {"agree": 3, "disagree": 0}}, "PBEsol against r²SCAN": {"on_each_member's_sign": {"agree": 3, "disagree": 0}, "on_each_pair's_order": {"agree": 3, "disagree": 0}, "mean_difference": -0.0533, "mean_absolute_difference_as_percent_of_the_mean_size": 2.3, "mean_absolute_difference_in_changes_between_members_as_percent_of_their_mean_size": 4.7}, "RPBE against r²SCAN": {"on_each_member's_sign": {"agree": 3, "disagree": 0}, "on_each_pair's_order": {"agree": 3, "disagree": 0}, "mean_difference": -0.323, "mean_absolute_difference_as_percent_of_the_mean_size": 13.9, "mean_absolute_difference_in_changes_between_members_as_percent_of_their_mean_size": 14.2}}}, {"quantity": "segregation energy of the lowest state, in eV (negative where it's bound)", "methods_and_checks": ["r²SCAN forms and saddles in the DFT code, from a learned potential's search, with the other methods as single points on those structures, scaled to their own lattices. They're at 0 K, with one defect in a small periodic cell. Each migration barrier counts from the lowest state in its own cell, so a boundary that binds the mover can have a higher one than the crystal and still carry more. A migration barrier leaves out the cost of forming the defect. Antisites weren't sought beside a guest, while one of the host's own defects stands for any small group that was found with that atom less or more. Too few measurements could be compared to pass or fail our migration barriers in conducting compounds. The mean error of r²SCAN was 1.56 eV for 3 loosely measured activation energies of guests in films of TiN (205% of their size, with all of ours too high). Such measurements disagree widely, and a film may have open gaps between its grains. The perfect crystal's energy, from which a segregation energy counts, is corrected to a cell of 432 sites, by r²SCAN's change there, in every method. "], "members": [{"member": "Σ3 (112)[1-10] symmetric tilt boundary", "r²SCAN": -0.08, "PBEsol": -0.03, "RPBE": -0.02}, {"member": "Σ5 (310)[001] symmetric tilt boundary", "r²SCAN": -0.15, "PBEsol": -0.16, "RPBE": -0.15}, {"member": "Σ3 (111)[1-10] symmetric tilt boundary", "r²SCAN": -0.12, "PBEsol": -0.11, "RPBE": -0.05}], "agreement": {"margin": 0.05, "all methods": {"on_each_member's_sign": {"agree": 1, "disagree": 0, "too_close_to_tell": 2}, "on_each_pair's_order": {"agree": 1, "disagree": 0, "too_close_to_tell": 2}}, "PBEsol against r²SCAN": {"on_each_member's_sign": {"agree": 2, "disagree": 0, "too_close_to_tell": 1}, "on_each_pair's_order": {"agree": 1, "disagree": 0, "too_close_to_tell": 2}, "mean_difference": 0.0167, "mean_absolute_difference_as_percent_of_the_mean_size": 20.0, "mean_absolute_difference_in_changes_between_members_as_percent_of_their_mean_size": null}, "RPBE against r²SCAN": {"on_each_member's_sign": {"agree": 1, "disagree": 0, "too_close_to_tell": 2}, "on_each_pair's_order": {"agree": 1, "disagree": 0, "too_close_to_tell": 2}, "mean_difference": 0.0433, "mean_absolute_difference_as_percent_of_the_mean_size": 37.1, "mean_absolute_difference_in_changes_between_members_as_percent_of_their_mean_size": null}}}, {"quantity": "migration barrier in the easiest direction less the perfect crystal's, in eV", "methods_and_checks": ["r²SCAN forms and saddles in the DFT code, from a learned potential's search, with the other methods as single points on those structures, scaled to their own lattices. They're at 0 K, with one defect in a small periodic cell. Each migration barrier counts from the lowest state in its own cell, so a boundary that binds the mover can have a higher one than the crystal and still carry more. A migration barrier leaves out the cost of forming the defect. Antisites weren't sought beside a guest, while one of the host's own defects stands for any small group that was found with that atom less or more. Too few measurements could be compared to pass or fail our migration barriers in conducting compounds. The mean error of r²SCAN was 1.56 eV for 3 loosely measured activation energies of guests in films of TiN (205% of their size, with all of ours too high). Such measurements disagree widely, and a film may have open gaps between its grains."], "members": [{"member": "Σ3 (112)[1-10] symmetric tilt boundary", "r²SCAN": -0.66, "PBEsol": -0.66, "RPBE": -0.61}, {"member": "Σ5 (310)[001] symmetric tilt boundary", "r²SCAN": -1.72, "PBEsol": -1.69, "RPBE": -1.52}, {"member": "Σ3 (111)[1-10] symmetric tilt boundary", "r²SCAN": -1.52, "PBEsol": -1.54, "RPBE": -1.42}], "agreement": {"margin": 0.05, "all methods": {"on_each_member's_sign": {"agree": 3, "disagree": 0}, "on_each_pair's_order": {"agree": 3, "disagree": 0}}, "PBEsol against r²SCAN": {"on_each_member's_sign": {"agree": 3, "disagree": 0}, "on_each_pair's_order": {"agree": 3, "disagree": 0}, "mean_difference": 0.00333, "mean_absolute_difference_as_percent_of_the_mean_size": 1.3, "mean_absolute_difference_in_changes_between_members_as_percent_of_their_mean_size": 4.7}, "RPBE against r²SCAN": {"on_each_member's_sign": {"agree": 3, "disagree": 0}, "on_each_pair's_order": {"agree": 3, "disagree": 0}, "mean_difference": 0.117, "mean_absolute_difference_as_percent_of_the_mean_size": 9.0, "mean_absolute_difference_in_changes_between_members_as_percent_of_their_mean_size": 14.2}}}, {"quantity": "activation energy of that mover's dilute flux in the easiest direction less the perfect crystal's, in eV (with the segregation energy counted)", "methods_and_checks": ["r²SCAN forms and saddles in the DFT code, from a learned potential's search, with the other methods as single points on those structures, scaled to their own lattices. They're at 0 K, with one defect in a small periodic cell. Each migration barrier counts from the lowest state in its own cell, so a boundary that binds the mover can have a higher one than the crystal and still carry more. A migration barrier leaves out the cost of forming the defect. Antisites weren't sought beside a guest, while one of the host's own defects stands for any small group that was found with that atom less or more. Too few measurements could be compared to pass or fail our migration barriers in conducting compounds. The mean error of r²SCAN was 1.56 eV for 3 loosely measured activation energies of guests in films of TiN (205% of their size, with all of ours too high). Such measurements disagree widely, and a film may have open gaps between its grains. The perfect crystal's energy, from which a segregation energy counts, is corrected to a cell of 432 sites, by r²SCAN's change there, in every method. "], "members": [{"member": "Σ3 (112)[1-10] symmetric tilt boundary", "r²SCAN": -0.74, "PBEsol": -0.69, "RPBE": -0.64}, {"member": "Σ5 (310)[001] symmetric tilt boundary", "r²SCAN": -1.88, "PBEsol": -1.85, "RPBE": -1.67}, {"member": "Σ3 (111)[1-10] symmetric tilt boundary", "r²SCAN": -1.64, "PBEsol": -1.64, "RPBE": -1.47}], "agreement": {"margin": 0.05, "all methods": {"on_each_member's_sign": {"agree": 3, "disagree": 0}, "on_each_pair's_order": {"agree": 3, "disagree": 0}}, "PBEsol against r²SCAN": {"on_each_member's_sign": {"agree": 3, "disagree": 0}, "on_each_pair's_order": {"agree": 3, "disagree": 0}, "mean_difference": 0.0267, "mean_absolute_difference_as_percent_of_the_mean_size": 1.9, "mean_absolute_difference_in_changes_between_members_as_percent_of_their_mean_size": 4.4}, "RPBE against r²SCAN": {"on_each_member's_sign": {"agree": 3, "disagree": 0}, "on_each_pair's_order": {"agree": 3, "disagree": 0}, "mean_difference": 0.16, "mean_absolute_difference_as_percent_of_the_mean_size": 11.3, "mean_absolute_difference_in_changes_between_members_as_percent_of_their_mean_size": 9.6}}}]}